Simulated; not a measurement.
{"material": "Fm-3m TmN(100) on P6₃/mmc MoSe₂(0001)", "family": "junctions of semiconductors and insulators", "design": {"substrate": "MoSe2", "film": "TmN", "fit": 1}, "method": "One abrupt interface between two stoichiometric slabs in vacuum, at 0 K, with the film strained to the substrate. Indices are on the axes of each space group's standard setting. Each crystal was relaxed beforehand in r²SCAN+rVV10 in VASP. The learned potential PET-MAD ranked its faces and endings, and with D3 chose the arrangement, and but for magnetic metals and some other magnets set the film's thinning and inner displacements and each slab's far face, which DFT holds as they are. r²SCAN+rVV10 in our DFT code (PAW, 480 eV, dipole correction) relaxed up to 6 Å on each side of the interface, and the same atoms of each slab alone, for up to three pairs of endings. The values are those of the pair with the highest work of separation less the cost of its two cuts, which is the potential's less what the bare slabs gain in DFT. Band edges are those of the unstrained bulk crystals in HSE06, plus any spin–orbit shift from r²SCAN in VASP, lined up by the atoms' potentials in each slab's middle, and followed to the interface along any field there.", "check_against_measurements": {"summary": "The valence offsets were compared with published measurements on 103 pairs, whatever face was measured, and the conduction offsets on 40, many of them derived from measured gaps. They were 0.91 and 0.93 eV off (root mean square). Half of the valence offsets were within 0.38 eV, but 19 missed by over 1 eV, and the worst by 3.9 eV. Sorted afterwards, those with a face that is said to be made neutral by a partly filled plane, or with a warning of a field, did no better than predicting no change, and those with a gap of over 6 eV were about 1.2 eV off. The work and the dipole are unchecked. About a fifth of the library was added after this comparison: most of its magnets, ordered alloys and semimetals, every crystal of over 24 atoms, and those with Pr, Nd or a noble gas.", "properties": {"valence offset": {"bar": "missed, with a mean error in a change of 0.92 eV, against a bar of 0.35 and 1.76 for predicting no change", "least_change_taken_as_resolved": "0.95 eV"}, "conduction offset": {"bar": "missed, with a mean error in a change of 0.70 eV, against a bar of 0.35 and 1.42 for predicting no change", "least_change_taken_as_resolved": "0.95 eV"}}}, "known_limit": "Where our DFT code holds a lanthanide's 4f shell in the core, it uses pslibrary's PAW files with an added f projector. That projector was set by agreement with VASP, so a repeat in VASP isn't wholly independent.", "warnings": ["The 4f electrons of Tm are held in the core, as for a trivalent atom, by pslibrary's PAW files with an added f projector that was set by agreement with VASP.", "Nothing tests how far the two crystals would react in time, or whether this interface could be grown. Other faces, endings or oxygen contents can give very different values."], "caution": "Some of these results are doubtful; see the notes after them.", "substrate": {"formula": "MoSe2", "space_group": "P6_3/mmc", "lattice_lengths_A": [3.31, 3.31, 13.126], "face": "(0001)", "cells_in_the_ending": 1, "outer_planes_before_relaxing": "Se, Mo at 1.7 Å", "on_the_relaxed_bare_face": "each element's outermost atom lies at a depth of 0.0 Å for Se and 1.7 Å for Mo", "hse06_gap_eV": 1.4, "r2scan_rvv10_gap_without_spin_orbit_coupling_eV": 1.0, "spin_orbit_coupling_included": true, "bare_ionisation_energy_eV": 5.4, "bare_electron_affinity_eV": 4.0}, "film": {"formula": "TmN", "space_group": "Fm-3m", "lattice_lengths_A": [4.776, 4.776, 4.776], "face": "(100)", "cells_in_the_ending": 1, "outer_planes_before_relaxing": "TmN, TmN at 2.4 Å", "on_the_relaxed_bare_face": "each element's outermost atom lies at a depth of 0.0 Å for Tm and 0.0 Å for N", "note": "The lattice lengths are the unstrained crystal's, and the bare levels the strained film's.", "hse06_gap_eV": 0.94, "r2scan_rvv10_gap_without_spin_orbit_coupling_eV": 0.48, "spin_orbit_coupling_included": true, "bare_ionisation_energy_eV": 3.99, "bare_electron_affinity_eV": 3.05}, "fit": "5 cells of TmN(100) on 6 of MoSe₂(0001), with [011] along [11-20], in 56.9 Å² and 172 atoms; the film is strained by +1.8% and −2.0% in the plane and +0.2% along its normal", "values": {"valence_offset_eV": 0.73, "conduction_offset_eV": 0.26, "work_of_separation_J_per_m2": 0.58, "shortest_distance_across_A": 3.14, "interface_dipole_eV": -0.68, "alignment": "staggered (type II), with the lower conduction edge in MoSe₂ and the higher valence edge in TmN"}, "standard_errors": {}, "definitions": {"valence_offset_eV": "The film's valence edge less the substrate's.", "conduction_offset_eV": "The film's conduction edge less the substrate's.", "work_of_separation_J_per_m2": "The energy to part the interface into two relaxed slabs, with the film still strained.", "shortest_distance_across_A": "The shortest distance between an atom of the substrate and one of the film.", "interface_dipole_eV": "How far joining raises the film's levels against the substrate's, from where a common vacuum level puts them."}, "search": ["the learned potential PET-MAD, with D3's dispersion, relaxed 32 placings, and has a work of separation of 0.89 J/m² for this one", "MoSe₂ ends, before relaxing and in one cell of its face, in Se, Mo at 1.7 Å", "TmN ends, before relaxing and in one cell of its face, in TmN, TmN at 2.4 Å", "the potential has no spin, and was given Y in place of Tm"], "other_endings": [], "bonding": "shortest distance across 3.14 Å (Tm–Se, the film's atom first); contacts within 1.17 times their covalent radii and 0.7 Å of both atoms' shortest: Tm–Se 8.8 per nm² at 3.14–3.46 Å", "structure": {"cell_A": [[3.31, 0.0, 0.0], [0.0, 17.199, 0.0], [0.0, 0.0, 61.44]], "symbols": "Se Mo Se Se Mo Se Se Mo Se Se Mo Se Se Mo Se Se Mo Se Se Mo Se Se Mo Se Se Mo Se Se Mo Se Se Mo Se Se Mo Se Se Mo Se Se Mo Se Se Mo Se Se Mo Se Se Mo Se Se Mo Se Se Mo Se Se Mo Se Se Mo Se Se Mo Se Se Mo Se Se Mo Se Tm N Tm N Tm N Tm N Tm N Tm N Tm N Tm N Tm N Tm N Tm N Tm N Tm N Tm N Tm N Tm N Tm N Tm N Tm N Tm N Tm N Tm N Tm N Tm N Tm N Tm N Tm N Tm N Tm N Tm N Tm N Tm N Tm N Tm N Tm N Tm N Tm N Tm N Tm N Tm N Tm N Tm N Tm N Tm N Tm N Tm N Tm N Tm N Tm N Tm N", "substrate_atoms": 72, "positions_from_the_learned_potential_A": [[1.66, 0.96, 6.75], [0.0, 1.91, 8.4], [1.66, 0.95, 10.05], [3.31, 1.91, 13.34], [1.66, 0.96, 15.0], [3.31, 1.91, 16.65], [1.66, 0.96, 19.9], [3.31, 1.91, 21.56], [1.66, 0.96, 23.22], [0.0, 1.93, 26.41], [1.66, 0.94, 28.05], [0.02, 1.86, 29.71], [0.0, 3.82, 6.75], [1.66, 4.78, 8.4], [0.0, 3.82, 10.05], [1.66, 4.78, 13.34], [3.31, 3.82, 15.0], [1.66, 4.78, 16.65], [3.31, 3.82, 19.9], [1.66, 4.78, 21.56], [3.31, 3.82, 23.22], [1.65, 4.78, 26.47], [0.0, 3.81, 28.11], [1.65, 4.76, 29.76], [1.66, 6.69, 6.75], [0.0, 7.64, 8.4], [1.66, 6.69, 10.05], [0.0, 7.64, 13.34], [1.66, 6.69, 15.0], [0.0, 7.64, 16.65], [1.66, 6.69, 19.9], [0.0, 7.64, 21.56], [1.66, 6.69, 23.22], [3.31, 7.64, 26.48], [1.66, 6.69, 28.13], [0.0, 7.67, 29.76], [0.0, 9.55, 6.75], [1.66, 10.51, 8.4], [0.0, 9.55, 10.05], [1.66, 10.51, 13.34], [3.31, 9.56, 15.0], [1.66, 10.51, 16.65], [3.31, 9.56, 19.9], [1.66, 10.51, 21.56], [3.31, 9.56, 23.22], [1.65, 10.5, 26.43], [3.31, 9.57, 28.1], [1.65, 10.57, 29.73], [1.66, 12.42, 6.75], [0.0, 13.38, 8.4], [1.66, 12.42, 10.05], [0.0, 13.38, 13.34], [1.66, 12.42, 15.0], [0.0, 13.38, 16.65], [1.66, 12.42, 19.9], [0.0, 13.38, 21.56], [1.66, 12.42, 23.22], [0.01, 13.37, 26.37], [1.67, 12.44, 28.05], [0.02, 13.41, 29.68], [0.0, 15.29, 6.75], [1.66, 16.24, 8.4], [0.0, 15.29, 10.05], [1.66, 16.24, 13.34], [3.31, 15.29, 15.0], [1.66, 16.24, 16.65], [3.31, 15.29, 19.9], [1.66, 16.24, 21.56], [3.31, 15.29, 23.22], [1.65, 16.26, 26.37], [3.3, 15.29, 28.01], [1.63, 16.22, 29.67], [2.44, 12.91, 54.69], [0.78, 14.63, 54.64], [0.78, 14.63, 52.27], [2.43, 12.91, 52.29], [2.44, 12.91, 49.78], [0.78, 14.63, 49.78], [0.78, 14.63, 47.39], [2.44, 12.91, 47.39], [2.44, 12.91, 44.99], [0.78, 14.63, 44.99], [0.78, 14.63, 42.6], [2.44, 12.91, 42.6], [2.44, 12.91, 40.21], [0.78, 14.63, 40.21], [0.78, 14.63, 37.81], [2.44, 12.91, 37.81], [2.44, 12.91, 35.31], [0.78, 14.63, 35.31], [0.78, 14.62, 32.84], [2.42, 12.9, 33.0], [2.44, 9.47, 54.69], [0.78, 11.19, 54.64], [0.78, 11.19, 52.27], [2.43, 9.47, 52.29], [2.44, 9.47, 49.78], [0.78, 11.19, 49.78], [0.78, 11.19, 47.39], [2.44, 9.47, 47.39], [2.44, 9.47, 44.99], [0.78, 11.19, 44.99], [0.78, 11.19, 42.6], [2.44, 9.47, 42.6], [2.44, 9.47, 40.21], [0.78, 11.19, 40.21], [0.78, 11.19, 37.81], [2.44, 9.47, 37.81], [2.44, 9.47, 35.31], [0.78, 11.19, 35.32], [0.78, 11.18, 32.85], [2.44, 9.46, 33.0], [2.44, 6.03, 54.69], [0.78, 7.75, 54.64], [0.78, 7.75, 52.27], [2.43, 6.03, 52.29], [2.44, 6.03, 49.78], [0.78, 7.75, 49.78], [0.78, 7.75, 47.39], [2.44, 6.03, 47.39], [2.44, 6.03, 44.99], [0.78, 7.75, 44.99], [0.78, 7.75, 42.6], [2.44, 6.03, 42.6], [2.44, 6.03, 40.21], [0.78, 7.75, 40.21], [0.78, 7.75, 37.81], [2.44, 6.03, 37.81], [2.44, 6.03, 35.32], [0.78, 7.75, 35.33], [0.78, 7.74, 32.86], [2.44, 6.03, 33.01], [2.44, 2.59, 54.69], [0.78, 4.31, 54.64], [0.78, 4.31, 52.27], [2.43, 2.59, 52.29], [2.44, 2.59, 49.78], [0.78, 4.31, 49.78], [0.78, 4.31, 47.39], [2.44, 2.59, 47.39], [2.44, 2.59, 44.99], [0.78, 4.31, 44.99], [0.78, 4.31, 42.6], [2.44, 2.59, 42.6], [2.44, 2.59, 40.21], [0.78, 4.31, 40.21], [0.78, 4.31, 37.81], [2.44, 2.59, 37.81], [2.43, 2.59, 35.31], [0.78, 4.31, 35.33], [0.78, 4.31, 32.85], [2.42, 2.6, 33.0], [2.44, 16.35, 54.69], [0.78, 0.87, 54.64], [0.78, 0.87, 52.27], [2.43, 16.35, 52.29], [2.44, 16.35, 49.78], [0.78, 0.87, 49.78], [0.78, 0.87, 47.39], [2.44, 16.35, 47.39], [2.44, 16.35, 44.99], [0.78, 0.87, 44.99], [0.78, 0.87, 42.6], [2.44, 16.35, 42.6], [2.44, 16.35, 40.21], [0.78, 0.87, 40.21], [0.78, 0.87, 37.81], [2.44, 16.35, 37.81], [2.44, 16.35, 35.31], [0.78, 0.87, 35.32], [0.78, 0.87, 32.84], [2.45, 16.35, 33.0]], "relaxed_positions_A": [[1.66, 0.96, 6.75], [0.0, 1.91, 8.4], [1.66, 0.95, 10.05], [3.31, 1.91, 13.34], [1.66, 0.96, 15.0], [3.31, 1.91, 16.65], [1.66, 0.96, 19.9], [3.31, 1.91, 21.56], [1.66, 0.96, 23.22], [0.01, 1.95, 26.44], [1.67, 0.95, 28.07], [0.02, 1.85, 29.76], [0.0, 3.82, 6.75], [1.66, 4.78, 8.4], [0.0, 3.82, 10.05], [1.66, 4.78, 13.34], [3.31, 3.82, 15.0], [1.66, 4.78, 16.65], [3.31, 3.82, 19.9], [1.66, 4.78, 21.56], [3.31, 3.82, 23.22], [1.65, 4.8, 26.53], [-0.01, 3.81, 28.17], [1.64, 4.74, 29.84], [1.66, 6.69, 6.75], [0.0, 7.64, 8.4], [1.66, 6.69, 10.05], [0.0, 7.64, 13.34], [1.66, 6.69, 15.0], [0.0, 7.64, 16.65], [1.66, 6.69, 19.9], [0.0, 7.64, 21.56], [1.66, 6.69, 23.22], [3.32, 7.64, 26.56], [1.66, 6.69, 28.21], [0.01, 7.67, 29.86], [0.0, 9.55, 6.75], [1.66, 10.51, 8.4], [0.0, 9.55, 10.05], [1.66, 10.51, 13.34], [3.31, 9.56, 15.0], [1.66, 10.51, 16.65], [3.31, 9.56, 19.9], [1.66, 10.51, 21.56], [3.31, 9.56, 23.22], [1.65, 10.49, 26.51], [3.3, 9.57, 28.19], [1.64, 10.58, 29.82], [1.66, 12.42, 6.75], [0.0, 13.38, 8.4], [1.66, 12.42, 10.05], [0.0, 13.38, 13.34], [1.66, 12.42, 15.0], [0.0, 13.38, 16.65], [1.66, 12.42, 19.9], [0.0, 13.38, 21.56], [1.66, 12.42, 23.22], [0.01, 13.36, 26.42], [1.67, 12.44, 28.1], [0.02, 13.43, 29.74], [0.0, 15.29, 6.75], [1.66, 16.24, 8.4], [0.0, 15.29, 10.05], [1.66, 16.24, 13.34], [3.31, 15.29, 15.0], [1.66, 16.24, 16.65], [3.31, 15.29, 19.9], [1.66, 16.24, 21.56], [3.31, 15.29, 23.22], [1.65, 16.26, 26.38], [3.3, 15.3, 28.03], [1.64, 16.23, 29.7], [2.44, 12.91, 54.51], [0.78, 14.63, 54.46], [0.79, 14.63, 52.09], [2.44, 12.91, 52.11], [2.44, 12.91, 49.6], [0.78, 14.63, 49.6], [0.78, 14.63, 47.21], [2.44, 12.91, 47.21], [2.44, 12.91, 44.81], [0.78, 14.63, 44.81], [0.78, 14.63, 42.42], [2.44, 12.91, 42.42], [2.44, 12.91, 40.03], [0.78, 14.63, 40.03], [0.78, 14.63, 37.63], [2.44, 12.91, 37.63], [2.44, 12.91, 35.24], [0.78, 14.63, 35.22], [0.78, 14.63, 32.9], [2.42, 12.9, 32.96], [2.44, 9.47, 54.51], [0.78, 11.19, 54.46], [0.79, 11.19, 52.09], [2.44, 9.47, 52.11], [2.44, 9.47, 49.6], [0.78, 11.19, 49.6], [0.78, 11.19, 47.21], [2.44, 9.47, 47.21], [2.44, 9.47, 44.81], [0.78, 11.19, 44.81], [0.78, 11.19, 42.42], [2.44, 9.47, 42.42], [2.44, 9.47, 40.03], [0.78, 11.19, 40.03], [0.78, 11.19, 37.63], [2.44, 9.47, 37.63], [2.44, 9.47, 35.25], [0.78, 11.19, 35.23], [0.79, 11.18, 32.9], [2.45, 9.46, 32.97], [2.44, 6.03, 54.51], [0.78, 7.75, 54.46], [0.79, 7.75, 52.09], [2.44, 6.03, 52.11], [2.44, 6.03, 49.6], [0.78, 7.75, 49.6], [0.78, 7.75, 47.21], [2.44, 6.03, 47.21], [2.44, 6.03, 44.81], [0.78, 7.75, 44.81], [0.78, 7.75, 42.42], [2.44, 6.03, 42.42], [2.44, 6.03, 40.03], [0.78, 7.75, 40.03], [0.78, 7.75, 37.63], [2.44, 6.03, 37.63], [2.44, 6.03, 35.25], [0.78, 7.75, 35.24], [0.78, 7.75, 32.9], [2.44, 6.04, 32.97], [2.44, 2.59, 54.51], [0.78, 4.31, 54.46], [0.79, 4.31, 52.09], [2.44, 2.59, 52.11], [2.44, 2.59, 49.6], [0.78, 4.31, 49.6], [0.78, 4.31, 47.21], [2.44, 2.59, 47.21], [2.44, 2.59, 44.81], [0.78, 4.31, 44.81], [0.78, 4.31, 42.42], [2.44, 2.59, 42.42], [2.44, 2.59, 40.03], [0.78, 4.31, 40.03], [0.78, 4.31, 37.63], [2.44, 2.59, 37.63], [2.44, 2.59, 35.24], [0.79, 4.31, 35.24], [0.79, 4.32, 32.9], [2.43, 2.6, 32.96], [2.44, 16.35, 54.51], [0.78, 0.87, 54.46], [0.79, 0.87, 52.09], [2.44, 16.35, 52.11], [2.44, 16.35, 49.6], [0.78, 0.87, 49.6], [0.78, 0.87, 47.21], [2.44, 16.35, 47.21], [2.44, 16.35, 44.81], [0.78, 0.87, 44.81], [0.78, 0.87, 42.42], [2.44, 16.35, 42.42], [2.44, 16.35, 40.03], [0.78, 0.87, 40.03], [0.78, 0.87, 37.63], [2.44, 16.35, 37.63], [2.44, 16.35, 35.24], [0.78, 0.87, 35.23], [0.78, 0.88, 32.89], [2.46, 16.35, 32.96]], "largest_force_eV_per_A": 0.04}, "notes_on_the_results": {"warnings": ["The slab of TmN carries a field, by which its levels are put 0.14 eV higher at the interface than in its middle. The values are less sure for that."]}, "run_times": ["structure search with the learned potential PET-MAD and D3 (172 atoms): 146 s on 16 vCPUs (AMD EPYC).", "r²SCAN+rVV10 potentials and edges of a bulk crystal in our DFT code, 2 runs (2 to 6 atoms): 4 to 5 s each on 16 vCPUs (AMD EPYC).", "HSE06 band edges of a bulk crystal in our DFT code (6 atoms): 9 s on 16 vCPUs (AMD EPYC).", "HSE06 band edges of a bulk crystal in our DFT code (2 atoms): 7 s on 16 vCPUs (AMD EPYC).", "r²SCAN+rVV10 relaxation of a slab in our DFT code, 3 runs (72 to 172 atoms): 116 to 1,994 s each on 16 vCPUs (AMD EPYC).", "r²SCAN+rVV10 single point of a slab in our DFT code, 3 runs (72 to 172 atoms): 100 to 553 s each on 16 vCPUs (AMD EPYC, Intel Xeon)."]}